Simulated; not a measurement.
{"formula": "Hf4V3Mn5", "space_group": "Amm2", "property": "magnetic ground state among collinear orders", "method": {"name": "r²SCAN", "program": "dft", "known_error": "On metals of V to Ni other than oxides and halides in our tests, it told rightly whether a magnet has a net moment or is an antiferromagnet in 82 of 96, made strong magnets' net moments 14% too large on average, and gave moments to 13 of 22 that have no magnetic order. Its competing phases and elements may have used any of our builds. Put on one zero, their energies agreed within 0.13 meV per atom in nine of ten, but about one magnetic run in fifty ended in another state."}, "notes": ["The moments are spins alone, and a site's is that within a sphere whose radius is about 0.4 of its atom's shortest bond.", "A label such as Hf1 counts that element's sites, in the structure's order.", "The values with spin–orbit coupling rest on a further run, with no atom moved and the spins started along c. All the others leave it out.", "Moments that are too large can reverse the polarisation's sign, as they do in iron.", "In our tests r²SCAN made most magnetic metals' net moments too large, a few by over half. A weak moment can be several times too large, and even a large one may not be real."], "caution": "Some of these results are doubtful; see the notes after them.", "structure": {"cell": {"a": 8.017, "b": 5.268, "c": 8.933}, "sites": [["Hf", "4c", 0.1924, 0, 0], ["Hf", "4c", 0.3152, 0, 0.3328], ["V", "2a", 0, 0, 0.4963], ["V", "4c", 0.2579, 0, 0.6684], ["Mn", "2b", 0.5, 0, 0.8376], ["Mn", "4d", 0, 0.2466, 0.2516], ["Mn", "4e", 0.5, 0.2441, 0.0817]], "relaxed_in": "r²SCAN", "starting_structure": "a guess, made by putting other elements into another crystal's structure, and relaxing or resizing it with learned potentials"}, "values": {"magnetic_order": "ferrimagnetic", "kind_of_order_is_decided_in_this_method": true, "net_moment_μB_per_formula_unit": 4.51, "magnetisation_T": 0.28, "site_moments_μB": {"Hf1": -0.4, "Hf2": -0.44, "V1": -1.23, "V2": -1.52, "Mn1": 2.35, "Mn2": 2.75, "Mn3": 2.45}, "spin_polarisation_at_fermi_level_percent": -4, "with_spin_orbit": {"sizes_of_spin_moments_μB": {"Hf": 0.42, "V": {"from": 1.2, "to": 1.52}, "Mn": {"from": 2.36, "to": 2.75}}, "net_spin_moment_μB_per_formula_unit": 4.63}, "without_it_on_the_same_k_points": {"sizes_of_spin_moments_μB": {"Hf": 0.42, "V": {"from": 1.2, "to": 1.52}, "Mn": {"from": 2.37, "to": 2.75}}, "net_spin_moment_μB_per_formula_unit": 4.6}, "list_of_orders": [{"order": "the ground state's order (spins opposed in all of the Mn1–V2 pairs at 2.46 Å, all of the Mn3–V2 pairs at 2.49 Å, none of the Mn1–Mn3 pairs at 2.53 Å and all of the Mn2–V1 pairs at 2.54 Å)", "energy_meV_per_magnetic_atom": 0}, {"order": "spins opposed in all of the Mn1–V2 pairs at 2.46 Å, all of the Mn3–V2 pairs at 2.49 Å, all of the Mn1–Mn3 pairs at 2.53 Å and all of the Mn2–V1 pairs at 2.54 Å (0.3 to 1.5 μB on V)", "energy_meV_per_magnetic_atom": 35}, {"order": "spins opposed in none of the Mn1–V2 pairs at 2.46 Å, all of the Mn3–V2 pairs at 2.49 Å, all of the Mn1–Mn3 pairs at 2.53 Å and all of the Mn2–V1 pairs at 2.54 Å (0.9 to 1.4 μB on V)", "energy_meV_per_magnetic_atom": 47}]}, "ground_state": {"method": "r²SCAN", "program": "dft", "energy_above_hull_meV_per_atom": 15}, "notes_on_the_results": {"notes": ["By their coarse meshes of k-points, the list's energies can be several meV off.", "The polarisation is averaged over about 0.1 eV, and is negative since it favours the minority spin.", "Spins are opposed in all of the Mn1–V2 pairs at 2.46 Å and in all of the Mn3–V2 pairs at 2.49 Å.", "This is the lowest state found from 66 collinear starts. The list's distances and energies, per V or Mn atom, are from rougher runs with fewer k-points, on the structure relaxed from parallel spins. Some spins of a parallel start turned over by themselves, so there is no relaxed parallel state to compare with. The list leaves out further states, from +52 up."]}}